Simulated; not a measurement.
{"reaction": "V(N(CH3)2)4 + SiH4 → V(N(CH3)2)3(SiH3) + HN(CH3)2", "what": "Silylation in the gas: the SiH3 of SiH4 takes the place of N(CH3)2 on V, and that leaves with its H.", "about": "One reaction of two uncharged molecules in the gas. The first is a precursor for atomic layer or chemical vapour deposition, a fragment of one or the product of its earlier exchanges, and the other a co-reactant, etchant, by-product or radical that it may meet. Such reactions run where doses overlap, and are only analogues of those on a surface. The reaction was listed by rule, so the same pair may react faster in another way, and its molecules may never have been made. Each is taken as a monomer, though some, such as BH3 and many of Al's, dimerise. Formulas show which atoms are joined, and no multiple bonds.", "method": {"program": "PySCF 2.15.1, in Gaussian basis sets with density fitting. Elements beyond Kr have scalar-relativistic core potentials, and lighter ones no relativity.", "search": "The learned potential OrbMol-v2 searched each molecule's shapes, conformers and spins. It sought the path from random guesses with the bonds half made, and by drawing the free molecules together, and followed each saddle down on both sides. Isomers of one complex are taken to interconvert freely.", "structures": "The lowest few forms of each molecule and the lowest path's saddles were relaxed in ωB97X-D3(BJ), in def2-TZVP with def2-SVP on C and H. So were that path's intermediates, and the reactants' complex and the deepest one where the potential binds them by over 34 kJ/mol, in one whole spin. That functional also gave the harmonic vibrations (by finite differences), the dipoles, the Mayer bond orders and the Hirshfeld charges, whose free atoms are spherical, spin-restricted Hartree–Fock ones.", "energies": "Single points on those structures in def2-TZVPD, with no counterpoise correction. ωB97M-V is the main method, and each molecule has the spin that is lowest in it. Open shells are unrestricted, and so is a singlet saddle, pair's complex or molecule with a partly filled d shell, where ωB97X-D3(BJ) finds that lower. Those states were tested for stability only in that functional, from which the others start. The d⁰ molecules of Cr, Ru and Os were tested too, unless a doubt says otherwise, but are taken as open shells only where all four functionals prefer that by 8 kJ/mol or more, since exact exchange favours it. Other singlet molecules are restricted and untested. r²SCAN has no exact exchange, and usually puts barriers too low. Spin–orbit coupling is left out, but for the levels of free O, OH and halogen atoms, which are from separate first-order PBE0 runs in our DFT code.", "thermal_terms": "Ideal gases at 1 bar, of rigid rotors with unscaled harmonic vibrations, each in one conformer. The entropy of modes under about 100 cm⁻¹ is damped by Grimme's formula. All the methods share these terms.", "rates": "Transition-state theory from the free reactants over each saddle, with Eckart's tunnelling. That is in series with their meeting, as hard spheres 5 Å across, and with the products' parting, by detailed balance with such a meeting (or for a single product, with its falling apart at kT/h). They're forward rates, in the limit of high pressure, with any complex in a steady state. An error of 10 kJ/mol changes one eightfold at 300 °C. The shared entropies' error can be tenfold too, and isn't in the spread."}, "known_errors": ["Against measurements on small molecules, ωB97M-V missed three of our five marks. Its reaction enthalpies are off by 7 kJ/mol on average (8%) in 27 cases with no transition metal, which passed, and by 20 (24%) in 14 with one, which missed. Its 16 rates of abstraction are off threefold on average, which passed. Its 12 other rates are off twentyfold, and their changes between like cases by 106%, which missed. The worst are its only two of transition metals: Ti(NMe2)4 with NH3 is ten million times too slow, for no known reason, and Fe(CO)4 with H2, which changes spin, 20,000 times too fast. Its 20 activation energies are off by 7 kJ/mol (42%), which missed. In that order CCSD(T), which lacks that Ti case, is off by 6%, 16%, elevenfold, eightfold and 21%. Four more cases have no calculated rate. Nearly all the rates are of silanes and germanes, and none is of Mo, W, Ru, Rh or Ir, nor of an exchange between centres, a silylation, an addition to an oxo or a transfer of O.", "In 47 random cases with a rate, most of them small, a separate search from other random starts gave one over ten times higher in 1 (2%), by 300,000 times, and over ten times lower in 2.", "DFT refines only the potential's lowest saddle for a stage, unless that fails. "], "molecules": {"V(N(CH3)2)4": {"spin": "doublet", "reacting_bonds": ["V–N 1.85 Å, order 0.95"], "charges_e": ["V +0.43"], "dipole_D": 0.0, "symmetry_number": 4}, "SiH4": {"spin": "singlet", "reacting_bonds": ["H–Si 1.48 Å, order 0.96"], "dipole_D": 0.0, "symmetry_number": 12}, "V(N(CH3)2)3(SiH3)": {"spin": "doublet", "reacting_bonds": ["V–Si 2.49 Å, order 0.87"], "charges_e": ["V +0.33"], "dipole_D": 3.3, "symmetry_number": 1}, "HN(CH3)2": {"spin": "singlet", "reacting_bonds": ["H–N 1.01 Å, order 0.98"], "dipole_D": 1.07, "symmetry_number": 1}}, "reaction_enthalpy_at_298_K_kJ_mol": {"ωB97M-V": 80.3, "PW6B95-D3(BJ)": 77.0, "PBE0-D3(BJ)": 71.4, "r²SCAN-D4": 84.0, "range": "12.6 kJ/mol, 16% of their mean size", "signs": "agree"}, "of_which_zero_point_kJ_mol": 9.6, "reaction_entropy_at_298_K_J_mol_K": 55.6, "ωB97M-V_reaction_free_energy_at_1_bar_kJ_mol": {"100 °C": 59.6, "200 °C": 54.0, "300 °C": 48.5, "400 °C": 43.1}, "paths": [{"whole_spin": "doublet", "tries": 224, "path": "The lowest found. A lower one may exist.", "stages": [{"saddle_between": "the reactants' complex and the products' complex, by descents in DFT", "imaginary_mode_cm-1": "545i", "enthalpy_over_the_free_reactants_at_298_K_kJ_mol": {"ωB97M-V": 135.5, "PW6B95-D3(BJ)": 133.1, "PBE0-D3(BJ)": 115.4, "r²SCAN-D4": 123.8, "range": "20.1 kJ/mol, 16% of their mean size", "signs": "agree"}, "of_which_zero_point_kJ_mol": -0.8, "entropy_at_298_K_J_mol_K": -114.4, "parting": ["V–N 2.02 Å, order 0.59", "H–Si 1.99 Å, order 0.63"], "forming": ["V–Si 3.93 Å, order 0.11", "H–N 1.20 Å, order 0.47"], "charge_on_the_first_reactants_atoms_e": 0.41, "spin_on_them": 0.99, "structure_Å": "V 0.00 0.00 0.00; C -0.29 0.74 -2.89; H 0.03 -0.30 -3.05; H -1.39 0.78 -2.94; H 0.11 1.36 -3.71; N 0.23 1.21 -1.61; C 0.02 2.64 -1.39; H 0.58 2.95 -0.50; H -1.05 2.88 -1.24; H 0.39 3.22 -2.25; C -2.11 -0.52 1.83; H -2.53 0.22 2.55; H -2.88 -1.30 1.66; H -1.24 -1.00 2.30; N -1.72 0.12 0.59; C -2.82 0.79 -0.08; H -2.48 1.23 -1.03; H -3.24 1.60 0.54; H -3.64 0.08 -0.31; C 2.34 0.25 1.71; H 2.37 -0.04 2.78; H 2.62 -0.63 1.11; H 3.09 1.03 1.53; N 1.00 0.70 1.35; C 0.57 1.84 2.16; H -0.45 2.14 1.88; H 1.25 2.70 2.01; H 0.58 1.58 3.23; C 1.51 -2.27 -0.83; H 1.74 -3.10 -0.14; H 2.28 -1.49 -0.72; H 1.58 -2.64 -1.86; N 0.18 -1.73 -0.57; C -0.89 -2.65 -0.91; H -0.87 -2.90 -1.99; H -1.87 -2.21 -0.67; H -0.78 -3.60 -0.35; Si 3.42 1.10 -1.61; H 4.13 -0.14 -1.10; H 3.99 2.14 -0.67; H 1.42 1.10 -1.66; H 4.19 1.38 -2.87"}], "lowest_complexes_found": [{"what": "the products' complex", "enthalpy_over_the_free_reactants_at_298_K_kJ_mol": {"ωB97M-V": 49.0, "PW6B95-D3(BJ)": 49.3, "PBE0-D3(BJ)": 48.9, "r²SCAN-D4": 59.6, "range": "10.7 kJ/mol, 21% of their mean size", "signs": "agree"}, "entropy_at_298_K_J_mol_K": -144.8, "parting": ["V–N 2.37 Å, order 0.28", "H–Si 3.11 Å, order 0.00"], "forming": ["V–Si 2.48 Å, order 0.87", "H–N 1.01 Å, order 0.94"], "charge_on_the_first_reactants_atoms_e": 0.06, "spin_on_them": 1.03}]}], "rates": {"°C": [100, 200, 300, 400], "log10_rate_constant_cm3_per_molecule_and_s": {"ωB97M-V": [-31.3, -27.2, -24.5, -22.5], "PW6B95-D3(BJ)": [-31.0, -26.9, -24.2, -22.3], "PBE0-D3(BJ)": [-28.5, -25.0, -22.6, -20.9], "r²SCAN-D4": [-29.7, -25.9, -23.4, -21.6], "range": [2.8, 2.2, 1.9, 1.6]}, "ωB97M-V_log10_chance_per_collision": [-21.9, -17.9, -15.2, -13.3], "ωB97M-V_limited_at_300_°C_by": "a saddle", "ωB97M-V_tunnelling_factor_at_the_highest_saddle": [1.2, 1.1, 1.1, 1.1]}, "run_times": ["search over shapes, conformers and spins, with the learned potential OrbMol-v2, 2 runs (32 to 37 atoms): 177 to 221 s each on 16 vCPUs (AMD EPYC).", "ωB97X-D3(BJ) relaxations and vibrations, and single points in four functionals, in PySCF, 2 runs (32 to 37 atoms): 9,527 to 16,282 s each on 16 vCPUs (AMD EPYC, Intel Xeon).", "search over shapes, conformers and spins, with the learned potential OrbMol-v2, 2 runs (5 to 10 atoms): 13 to 25 s each on 4 vCPUs (AMD EPYC, Intel Xeon).", "ωB97X-D3(BJ) relaxations and vibrations, and single points in four functionals, in PySCF, 2 runs (5 to 10 atoms): 24 to 95 s each on 4 vCPUs (AMD EPYC).", "search for a reaction's path, with the learned potential OrbMol-v2, 2 runs (42 atoms): 4,483 to 5,348 s each on 16 vCPUs (AMD EPYC).", "ωB97X-D3(BJ) saddle search and vibrations, and single points in four functionals, in PySCF (42 atoms): 27,569 s on 32 vCPUs (Intel Xeon).", "ωB97X-D3(BJ) relaxation of a complex, its vibrations, and single points in four functionals, in PySCF (42 atoms): 9,956 s on 32 vCPUs (Intel Xeon)."]}